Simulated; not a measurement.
{"series": "Ordered monolayers: R = 11-hydroxyundecyl; bare wurtzite ZnO(10-10); 4.47 molecules per nm²", "what_changes": "the head", "about": "These values are gathered from the members' own records, and the series may have further members that aren't given here. A pair of members is compared in the methods that have both. The methods disagree on it if two put it in opposite orders, each by more than any stated margin, and it's otherwise too close to tell if one is within that margin. Signs are counted likewise. A percentage is null where the mean size is within the margin. Agreement between methods doesn't show that they're right.", "quantities": [{"quantity": "the energy of the equation, per molecule, in eV", "methods_and_checks": ["Plane-wave PAW DFT in VASP 6.6.1, at 0 K with no vibrations. rev-vdW-DF2 relaxed the structures, and r²SCAN+rVV10, optB88-vdW and BEEF-vdW are single points on those. These calculations missed our marks against measured monolayers, as their changes of work function are off by 69 to 87%, mostly too negative, and their energies are unchecked. A second, harder search of 55 random layers found a packing over 0.1 eV lower for 3 of them, by up to 0.3 eV (16%). It moved their changes of work function, which depend strongly on the packing, by about 0.14 eV (12%) on average, and by up to 1.6 eV."], "members": [{"member": "R–COOH → RCOO* + H*", "rev-vdW-DF2": -2.9, "r²SCAN+rVV10": -3.08, "optB88-vdW": -3.41, "BEEF-vdW": -2.56}, {"member": "R–SH → RS* + H*", "rev-vdW-DF2": -2.71, "r²SCAN+rVV10": -2.89, "optB88-vdW": -3.15, "BEEF-vdW": -2.23}], "agreement": {"margin": 0.1, "all methods": {"on_each_member's_sign": {"agree": 2, "disagree": 0}, "on_each_pair's_order": {"agree": 1, "disagree": 0}}, "r²SCAN+rVV10 against rev-vdW-DF2": {"on_each_member's_sign": {"agree": 2, "disagree": 0}, "on_each_pair's_order": {"agree": 1, "disagree": 0}, "mean_difference": -0.18, "mean_absolute_difference_as_percent_of_the_mean_size": 6.4, "mean_absolute_difference_in_changes_between_members_as_percent_of_their_mean_size": 0.0}, "optB88-vdW against rev-vdW-DF2": {"on_each_member's_sign": {"agree": 2, "disagree": 0}, "on_each_pair's_order": {"agree": 1, "disagree": 0}, "mean_difference": -0.475, "mean_absolute_difference_as_percent_of_the_mean_size": 16.9, "mean_absolute_difference_in_changes_between_members_as_percent_of_their_mean_size": 36.8}, "BEEF-vdW against rev-vdW-DF2": {"on_each_member's_sign": {"agree": 2, "disagree": 0}, "on_each_pair's_order": {"agree": 1, "disagree": 0}, "mean_difference": 0.41, "mean_absolute_difference_as_percent_of_the_mean_size": 14.6, "mean_absolute_difference_in_changes_between_members_as_percent_of_their_mean_size": 73.7}}}, {"quantity": "the change of work function, in eV", "methods_and_checks": ["Plane-wave PAW DFT in VASP 6.6.1, at 0 K with no vibrations. rev-vdW-DF2 relaxed the structures, and r²SCAN+rVV10, optB88-vdW and BEEF-vdW are single points on those. These calculations missed our marks against measured monolayers, as their changes of work function are off by 69 to 87%, mostly too negative, and their energies are unchecked. A second, harder search of 55 random layers found a packing over 0.1 eV lower for 3 of them, by up to 0.3 eV (16%). It moved their changes of work function, which depend strongly on the packing, by about 0.14 eV (12%) on average, and by up to 1.6 eV."], "members": [{"member": "R–COOH → RCOO* + H*", "rev-vdW-DF2": -0.9, "r²SCAN+rVV10": -0.83, "optB88-vdW": -0.88, "BEEF-vdW": -0.73}, {"member": "R–SH → RS* + H*", "rev-vdW-DF2": -0.93, "r²SCAN+rVV10": -0.86, "optB88-vdW": -0.91, "BEEF-vdW": -0.78}], "agreement": {"margin": 0.3, "all methods": {"on_each_member's_sign": {"agree": 2, "disagree": 0}, "on_each_pair's_order": {"agree": 0, "disagree": 0, "too_close_to_tell": 1}}, "r²SCAN+rVV10 against rev-vdW-DF2": {"on_each_member's_sign": {"agree": 2, "disagree": 0}, "on_each_pair's_order": {"agree": 0, "disagree": 0, "too_close_to_tell": 1}, "mean_difference": 0.07, "mean_absolute_difference_as_percent_of_the_mean_size": 7.7, "mean_absolute_difference_in_changes_between_members_as_percent_of_their_mean_size": null}, "optB88-vdW against rev-vdW-DF2": {"on_each_member's_sign": {"agree": 2, "disagree": 0}, "on_each_pair's_order": {"agree": 0, "disagree": 0, "too_close_to_tell": 1}, "mean_difference": 0.02, "mean_absolute_difference_as_percent_of_the_mean_size": 2.2, "mean_absolute_difference_in_changes_between_members_as_percent_of_their_mean_size": null}, "BEEF-vdW against rev-vdW-DF2": {"on_each_member's_sign": {"agree": 2, "disagree": 0}, "on_each_pair's_order": {"agree": 0, "disagree": 0, "too_close_to_tell": 1}, "mean_difference": 0.16, "mean_absolute_difference_as_percent_of_the_mean_size": 17.5, "mean_absolute_difference_in_changes_between_members_as_percent_of_their_mean_size": null}}}]}